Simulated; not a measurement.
{"property": "ideal biaxial strength", "host": "TiSi2", "host_structure": "C54", "load": "biaxial tension in (1 0 0)", "series": ["Ideal strengths of C54 TiSi2", "The ideal strength of C54 crystals in biaxial tension in (1 0 0)"], "definition": "The crystal is stretched equally along x and y, in (1 0 0), as in a strained film. It is free along the normal, and its atoms relax. The stress is the mean of xx and yy. The x axis is along [0 1 0]. The ideal strength is the first peak of the true stress against the engineering strain, along a path that keeps the cell's periodicity and the symmetry that the load leaves. It is an upper bound for a crystal with no defects, and real ones usually fail far below it.", "method": "r²SCAN, PBEsol and RPBE each relaxed the crystal and followed its own path, in VASP 6.6.1 (a patched build), in a cell of 6 atoms with 1,000 k-points and Methfessel–Paxton smearing of 0.2 eV. All values are from plane waves to 600 eV and the PAW datasets Ti_sv_GW and Si. Stresses were corrected for the basis's Pulay stress. An optimiser of ours relaxed whatever the load's symmetry leaves free, until what was left should change the stress by about 1% or 0.02 GPa, though a point, even the peak, can be some 6% high where the crystal is about to give way. The highest point was then nudged, within that symmetry, and relaxed again more tightly. A fall of under 2% or 0.12 GPa isn't counted as a peak. The peak is the highest calculated point, so its strain can be off by half a step, and its stress can be about 2% low. The runs had no spin, and at the highest stress a start from parallel moments found no lower state. r²SCAN's path was tested near its highest stress, and further back if it was unstable there. The test took the phonons by finite displacements (Phonopy), at the 6 wavevectors of a supercell of 36 atoms with 64 k-points, and long waves in every direction from the elastic constants under that stress. It misses instabilities at other wavevectors, and any that has healed by that strain. Wavevectors are in the conventional cell's reciprocal vectors. A long wave's stiffness isn't given where a phonon at Γ is imaginary. There is no spin–orbit coupling, zero-point motion or temperature.", "known_errors": "Values of this sort haven't been checked against measurements. In a sample of cases, a finer k-mesh with less smearing moved most peaks by under 1%, but several metals' by up to 7%. Where a curve pauses, the mesh can also decide whether that pause counts as the first peak, and so change the value severalfold. Single points in a second code, our DFT code, on the same structures gave most peak stresses within 2%, and all over 1 GPa within 6%. A metal's first slope is less certain than its peak. ", "peak_stress_GPa": {"r2SCAN": 27.0, "PBEsol": 27.3, "RPBE": 23.9}, "agreement": "The methods span 3.4 GPa, or 13% of their mean size.", "strain_at_the_peak_percent": {"r2SCAN": 12.0, "PBEsol": 12.0, "RPBE": 12.0}, "how_the_path_ends": {"r2SCAN, PBEsol and RPBE": "The stress passes through a smooth peak."}, "earlier_instability": "In r²SCAN the path becomes unstable at very roughly 8.3% strain and 23.8 GPa, which is 88% of its highest stress, by a long elastic wave that runs along about (0, 0, 1) in x, y and z and moves the atoms along (0, 1, 0), or else by a phonon at Γ, which is imaginary in the same test. The tests place it only between 23.5 and 25.8 GPa. Beyond that the crystal would leave this path. It may fail there, or turn into a less symmetric form that carries more, which wasn't followed.", "peak_stress_over_modulus_under_this_load_r2SCAN": 0.058, "unstrained_crystal": {"space_group": "Fddd (70)", "conventional_cell_to_which_the_indices_refer": {"r2SCAN": {"a_ang": 8.234, "b_ang": 4.782, "c_ang": 8.514}, "PBEsol": {"a_ang": 8.185, "b_ang": 4.764, "c_ang": 8.499}, "RPBE": {"a_ang": 8.318, "b_ang": 4.834, "c_ang": 8.601}}, "modulus_under_this_load_from_the_elastic_constants_r2SCAN_GPa": 467, "the_same_from_a_parabola_through_the_path's_first_three_points_r2SCAN_GPa": 466, "structure_r2SCAN": {"cell_ang": [[0.0, -4.257, 4.117], [2.391, -4.257, 0.0], [2.391, 0.0, 4.117]], "atoms_ang": ["Ti 0.000 0.000 0.000", "Ti 3.586 -6.386 6.176", "Si 2.391 -4.257 2.778", "Si 2.391 -4.257 5.456", "Si 1.195 -2.129 3.397", "Si 1.195 -2.129 0.720"]}}, "path_r2SCAN": {"columns": ["strain_percent", "stress_GPa", "energy_meV_per_atom", "volume_change_percent", "strain_along_z_percent", "the_Ti–Si_bond_that_stretches_most_ang"], "rows": ["0.0 | 0.01 | 0.0 | 0.0 | 0.0 | 2.545", "0.8 | 3.58 | 2.6 | 1.5 | -0.1 | 2.564", "2.0 | 8.37 | 15.4 | 3.8 | -0.3 | 2.592", "4.0 | 14.9 | 57.7 | 7.6 | -0.5 | 2.64", "6.0 | 19.9 | 121.6 | 11.5 | -0.7 | 2.687", "8.0 | 23.5 | 202.3 | 15.3 | -1.1 | 2.735", "10.0 | 25.8 | 295.2 | 19.1 | -1.6 | 2.782", "12.0 | 27.0 | 395.9 | 22.5 | -2.4 | 2.83", "14.0 | 26.8 | 499.5 | 25.4 | -3.5 | 2.876", "16.0 | 23.6 | 598.2 | 26.3 | -6.2 | 2.919"]}, "tests_of_stability_r2SCAN": {"columns": ["strain_percent", "lowest_phonon", "stiffness_of_the_softest_long_wave_GPa"], "rows": ["8.0 | 3.09 THz at q = (1, 0, 0) | 33.6", "10.0 | 0.95i THz at Γ | –", "12.0 | 3.73i THz at Γ | –"]}, "path_PBEsol_strain_percent_and_stress_GPa": "0.0 0.0; 0.8 3.56; 2.0 8.35; 4.0 14.9; 6.0 20.0; 8.0 23.7; 10.0 26.1; 12.0 27.3; 14.0 27.2; 16.0 21.1", "path_RPBE_strain_percent_and_stress_GPa": "0.0 0.0; 0.8 3.2; 2.0 7.48; 4.0 13.3; 6.0 17.8; 8.0 21.0; 10.0 23.0; 12.0 23.9; 14.0 23.7; 16.0 17.5", "at_the_highest_stress_r2SCAN": {"space_group": "Fddd (70)", "stresses_xx_yy_zz_yz_xz_xy_GPa_tension_positive": [26.1, 27.8, 0.01, 0.0, 0.0, 0.0], "bonds_in_the_cell_with_their_lengths_unstrained_and_here_ang": ["8 Ti–Si: 2.55 to 2.83", "4 Si–Si: 2.52 to 2.79", "4 Si–Si: 2.79 to 3.05", "8 Ti–Si: 2.74 to 2.97", "4 Ti–Si: 2.78 to 2.74", "2 Si–Si: 2.68 to 2.56"], "structure": {"cell_ang": [[0.0, -4.768, 4.02], [2.678, -4.768, 0.0], [2.678, 0.0, 4.02]], "atoms_ang": ["Ti 0.000 0.000 0.000", "Ti 4.016 -7.152 6.030", "Si 2.678 -4.768 2.739", "Si 2.678 -4.768 5.302", "Si 1.339 -2.384 3.292", "Si 1.339 -2.384 0.729"]}}, "run_times": ["r²SCAN relaxation of the crystal, in VASP (6 atoms): 535 s on 32 vCPUs (AMD EPYC).", "r²SCAN relaxations along the path, in VASP (6 atoms): 895 s on 32 vCPUs (AMD EPYC).", "r²SCAN single point at the peak, and a trial of moments, in VASP (6 atoms): 255 s on 32 vCPUs (AMD EPYC).", "r²SCAN phonons and stiffness of the unstrained crystal, in VASP (36 atoms): 5,038 s on 32 vCPUs (AMD EPYC).", "r²SCAN phonons and stiffness of the strained crystal, in VASP, 3 runs (36 atoms): 6,035 to 6,625 s each on 32 vCPUs (AMD EPYC, Intel Xeon).", "PBEsol relaxation of the crystal, in VASP (6 atoms): 117 s on 32 vCPUs (AMD EPYC).", "PBEsol relaxations along the path, in VASP (6 atoms): 630 s on 32 vCPUs (AMD EPYC).", "RPBE relaxation of the crystal, in VASP (6 atoms): 116 s on 32 vCPUs (Intel Xeon).", "RPBE relaxations along the path, in VASP (6 atoms): 541 s on 32 vCPUs (AMD EPYC)."]}